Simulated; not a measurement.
{"formula": "FrCmTe4", "space_group": "P4/nbm", "property": "magnetic ordering temperature, exchange couplings and magnons", "method": {"name": "r²SCAN+rVV10 fit to collinear orders' energies, with a classical Monte Carlo", "program": "The DFT code and UppASD 6.0.2", "known_error": "Our tests had too few crystals with such spins to give its error."}, "notes": ["The couplings are from the energies of collinear orders, with the relaxed crystal held. 11 runs were made, in cells of up to 24 atoms. The k-meshes have 18 to 36 points.", "The Curie–Weiss temperature is much rougher than an ordering temperature, and can have the wrong sign where couplings compete.", "With the same couplings, quantum spins S would have mean-field and Curie–Weiss temperatures (S + 1)/S times as large as these classical ones.", "The remaining notes are on the crystal's structure and ground state.", "Nearly all the compounds of Cm and Fr from which the hull is built are copies of like elements' compounds, so a missing competing phase is likelier than usual.", "Without spin–orbit coupling, a narrow gap in r²SCAN+rVV10 of a compound of Sb, Te, Hg or Tl can be too wide as well as too narrow.", "r²SCAN+rVV10 can choose the wrong magnetic order, or give one to a crystal that really has none."], "caution": "Some of these results are doubtful; see the notes after them.", "values": {"neel_temperature_K": null}, "structure": {"origin_choice": 2, "cell": {"a": 6.912, "c": 9.616}, "sites": [["Fr", "2a", 0.25, 0.25, 0], ["Cm", "2b", 0.25, 0.25, 0.5], ["Te", "8m", 0.1069, 0.8931, 0.3075]], "relaxed_in": "r²SCAN+rVV10", "starting_structure": "a guess, made by putting other elements into another crystal's structure, with its cell estimated from like compounds, by learned potentials and a fit to DFT's volumes"}, "ground_state": {"method": "r²SCAN+rVV10", "program": "dft", "energy_above_hull_meV_per_atom": 0, "magnetic_order": "antiferromagnetic"}, "notes_on_the_results": {"notes": ["Because of the f moments of Cm, none of the figures below is given as a value.", "They are fitted to E = −Σ J e·e over pairs of unit vectors, so a positive J favours parallel spins. There are 3 couplings, out to 9.6 Å, which take in those of longer bonds. Of the couplings, 1 is too small to tell from none, and taken as none. The fit misses the energies by 0.24 meV per spin, where those energies span 9.0 meV per spin. So large a misfit could hide weak couplings that matter, so the results are rough. The spins are Cm 7.0 μB, by the orders' net moments. Spin–orbit coupling is left out, and the functional describes the f moments of Cm badly, so what follows may be far from the truth.", "The chief couplings in meV, each with the first atom's number of such neighbours and how their spins lie: Cm–Cm −2.03 (4 at 4.89 Å, half opposed), −1.18 (4 at 6.91 Å, opposed).", "All of one atom's couplings add up to: Cm +4.71 meV. In such a sum each counts as positive where it favours this order. In the model, parallel spins lie 8.8 meV per spin above this order, with the structure held.", "In the model this order is stable against every small turn, so no spiral, canting or other order lies lower.", "In a classical Monte Carlo (UppASD) it orders at 5.3 K, against 18 K in mean field. In one direction its order has next to no stiffness, since its layers or chains are hardly coupled or since couplings cancel, and a lone layer or chain of such spins never quite orders. So the Monte Carlo's figure is only an estimate: the temperature at which the order spreads across the finite sample that was simulated, or across one of its layers. Whether and where the real crystal orders would depend on its anisotropy and on quantum fluctuations, which are left out. Couplings that oppose this order cancel 46% of those that favour it. The Monte Carlo's figure is sensitive to errors in that share. The Curie–Weiss temperature is −50 K for these classical spins.", "Magnons, by UppASD's linear spin-wave theory without anisotropy: their band is 2.5 meV wide, and the lowest branch's long waves travel at up to 0.51 km/s. Another branch, with little or no gap, reaches 1.8 km/s, by the same theory in our own scripts. The second is taken as the magnons' speed.", "The remaining notes are on the crystal's structure and ground state.", "The ground state's band edges weren't searched for again with spin–orbit coupling, so its gap with that may be too wide."]}, "run_times": {"this_property": ["r²SCAN+rVV10 single point, 9 runs (24 atoms, spin-polarised): from 25 s (3×3×3 k-mesh) to 91 s (24 k-points) on 16 vCPUs, summing to 9.5 min.", "r²SCAN+rVV10 single point, 2 runs (12 atoms, 36 k-points, spin-polarised): 83 s to 1.8 min each on 4 vCPUs (Intel Xeon).", "UppASD, classical Heisenberg Monte Carlo temperature scan with the model's ground state and spin waves (4 spins and 16 couplings per cell, supercells of some thousands of spins): 21 s on 16 vCPUs (AMD EPYC).", "Together these used 2.8 vCPU-hours."]}}